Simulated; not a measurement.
{"formula": "RaTi(PO4)2", "space_group": "C2/m", "property": "effective masses", "method": {"name": "r²SCAN without spin–orbit coupling or phonons, as the bare bands' conductivity masses, averaged over each edge's carriers at 300 K", "program": "The DFT code and BoltzTraP2 26.3.1", "known_error": "We have no test on bands as narrow as its electrons', whose masses depend strongly on the functional, and whose real carriers often hop as small polarons, while in our tests the holes' masses of nine semiconductors were 13% off HSE06's."}, "notes": ["A carrier's mass is the harmonic mean over directions.", "The distance to the next band is the least at one k-point, among the states within 0.1 eV of the edge.", "Coordinates of k are in the reciprocal axes of the conventional cell.", "The remaining notes are on the crystal's structure and ground state.", "Nearly all the compounds of Ra from which the hull is built are copies of like elements' compounds, so a missing competing phase is likelier than usual.", "In a wide-gap oxide of Ti, V, Nb, Ta, Mo or W, the gap in r²SCAN is typically 0 to 15% below the measured edge of absorption, by our tests."], "values": {"electron_mass_mₑ": 3.0, "electron_masses_by_direction_mₑ": {"along b": 1.1, "at 3° from [10−1]": 17, "along [101]": 19}, "electron_density_of_states_mass_mₑ": 5.0, "effective_density_of_conduction_states_at_300_K_per_cm3": 2.8e+20, "conduction_bottom_at": "Γ", "distance_to_the_next_conduction_band_eV": 0.17, "hole_mass_mₑ": 2.7, "hole_masses_by_direction_mₑ": {"along b": 1.3, "along [10−1]": 3.6, "at 3° from [101]": 15}, "hole_density_of_states_mass_mₑ": 4.1, "effective_density_of_valence_states_at_300_K_per_cm3": 2.1e+20, "valence_top_at": "zone-boundary point k = (0, 0, 0.5)", "distance_to_the_next_valence_band_eV": 0.1}, "structure": {"cell": {"a": 8.391, "b": 5.212, "c": 7.92, "beta": 94.28}, "sites": [["Ra", "2a", 0, 0, 0], ["Ti", "2c", 0, 0, 0.5], ["P", "4i", 0.364, 0, 0.7033], ["O", "4i", 0.2202, 0, 0.5722], ["O", "4i", 0.3186, 0, 0.885], ["O", "8j", 0.0333, 0.2596, 0.3263]], "relaxed_in": "r²SCAN", "starting_structure": "a guess, made by putting other elements into another crystal's structure, with its cell estimated from like compounds, by learned potentials and a fit to DFT's volumes"}, "ground_state": {"method": "r²SCAN", "program": "dft", "energy_above_hull_meV_per_atom": 0, "magnetic_order": "none"}, "run_times": {"this_property": ["r²SCAN single point with band energies, 5 runs (12 atoms, 48 k-points): from 8 s (bands at 101 k-points) to 18 s (bands at 320 k-points) on 16 vCPUs (Intel Xeon), summing to 72 s.", "BoltzTraP2, band interpolation and Boltzmann transport (12 atoms, 6 bands, 614 irreducible k-points): 9 s on 4 vCPUs (AMD EPYC).", "Together these used 20 vCPU-minutes."]}}